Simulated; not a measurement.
{"film": "amorphous In–Ga–Zn oxide (In:Ga:Zn = 3:1:1)", "defect": "one added O", "series": "Added O atoms in amorphous In–Ga–Zn oxide (In:Ga:Zn = 3:1:1), from site to site", "method": "Plane-wave PAW DFT in our DFT code, at the one k-point (¼, ¼, ¼) and at the film's own fixed lattice. r²SCAN found the structures, with the middle of a smooth cutoff at 330 eV in the searches and then at 540 eV. HSE06, DD-PBE0 and HISS are single points at those structures, at 510 eV. DD-PBE0 has 1/ε∞ = 0.26 of exact exchange, by the film's calculated ε∞, and HISS is a double range-separated hybrid. An even number of electrons was relaxed without spin, and then tested for a lower magnetic state in r²SCAN, but in the hybrids only at a peroxide's saddles with a narrow gap. \"HSE06, relaxed\" is no single point, but has each structure converged again in HSE06. At each charge DFT relaxed starting structures about the site. Where a first round of those gave a form of the wanted sort, with an even number of electrons, a learned potential proposed more. The lowest form of that sort was taken, which needn't be the lowest in the cell. Where hops were searched, it then settled, step by step, into any lower minimum that it reaches with its charge kept, either over less than 0.2 eV or, if that minimum is no hop away, by a way no higher than its lowest hop. The film wasn't annealed about it. At −2 the added O is an oxide ion like the rest, and is taken to be the one that is left over when all O are matched to the perfect film's sites by the least movement. At 0 two O are bonded, as a peroxide. The first starts lay within about 3.5 Å of the chosen O, and were followed wherever they relaxed to. The charge −1, which has one hole within 4.2 Å of the added O, was searched from their forms. A single hole counts as trapped if two atoms have at least 0.45 of its spin in r²SCAN, by Hirshfeld's moments. r²SCAN tends to spread a hole, and to distort the film too little about it. It may find none where a hybrid would, and the hybrids' single points may bind one too weakly. That, or a missed form, would make the correlation energy U too low. So a hole was also relaxed in HSE06 directly, with the metals pushed back from one O near the defect, and the spin set there. It began from r²SCAN's lowest minimum, or from the form with no hole, and r²SCAN's starts may include its result. In \"HSE06, relaxed\", levels and comparisons between sites take the lower of the two forms, unless that hole went over 4.2 Å away. Where it's over 0.1 eV the lower, those comparisons leave out the other methods' values that involve this charge, as a film's means always do. They leave out those values in every method where HSE06's hole didn't stay at the defect, and r²SCAN's lies over 0.2 eV above one that spread or went elsewhere. A hop moves the defect by over 1.5 Å, or changes which anions are bonded to each other. It keeps its charge all the way, and in r²SCAN has a barrier back of at least 0.15 eV. Ways on which the charge leaves for a band weren't aimed at, and don't count. An oxide ion often moves by pushing on the next, so any O within 3 Å of it may make that move. But where the spare's own place moves no more than 1.5 Å, it's called a rearrangement, and isn't ranked among the ion's hops. A peroxide's paths were searched without spin, so a lower one on which its two holes part would be missed. A hop's barrier is r²SCAN's highest saddle over the start, with no zero-point energy or correction for images. Where it has several, those within 0.1 eV of that one were tested too, and some lower ones, as where its prefactor is large. So was every saddle at which a peroxide's bond is over 1.6 Å long, or shared with a third O, as the hybrids raise those. Its rate adds the waiting time over any of them that lengthens the wait by a quarter or more in some method. An untested one may still be the slowest. A rate is along that one way, and counts no time in any minimum but the start. A hop's end may fall further. A single hop may be undone, so these aren't the activation energies of diffusion. Climbing-image nudged elastic bands (NEBs) ran towards the likeliest neighbouring minima. A saddle was sought at each hump, and any that converged was relaxed down both sides, until saddles, or NEBs with no hump, joined the two ends, or a few rounds had run. The lowest hops found are given, with each sort of end in turn. Rates are from harmonic transition-state theory with quantum modes and no thermal expansion, times Skodje and Truhlar's tunnelling factor for a parabolic barrier. A prefactor is one saddle's rate divided by exp(−barrier/kT), so it includes the zero-point energy, which the barrier leaves out. Every method's rate has r²SCAN's prefactor, in which any other mode within 15 cm⁻¹ of zero counts as 15. The modes are the whole cell's, at the lower cutoff. Structures and charges are r²SCAN's. A way that was still unjoined after a few rounds of NEBs was dropped, unless those put it under every joined hop, in which case more were run. In, Ga and Zn count as bonded to O, F or N within 2.65, 2.35 and 2.5 Å, and to Cl within 0.35 more. Two anions are bonded within 2.1 Å, or 2.3 with Cl. A metal's count of O leaves out an added O₂. Its bond to O is broken or made if it passes that length by 0.15 Å on both sides.", "film's_making": "The film is modelled by 8 cubic, periodic and stoichiometric cells of 168 atoms, with no surface and no hydrogen of their own. A learned potential cooled each from a melt, at 10 K/ps from 1,900 to 700 K, at no pressure. r²SCAN relaxed the cells to zero pressure, though a cube keeps a shear stress of about 1 GPa, and aged them: it put a vacancy (neutral, and +2) or a proton at each O, or a hydride beside each metal atom, relaxed, undid that and relaxed again, and kept any form that was over 0.04 eV lower with no O–O or metal–metal bond. A wider search can still find lower ones. A sputtered or ALD film isn't made so, and its structure may differ.", "known_errors": "At 14 sites of seven such defects in two compositions, r²SCAN's search was repeated with about twice the starts and paths. Two, of F and Cl in an O's place, found lower starts and hadn't ended. Of the others' 14 lowest barriers, eight stayed within 0.05 eV, and six fell, by 3 to 23%, so a lower hop is often missed. Converged again in cells four times as large, in r²SCAN at the lower cutoff, 13 barriers moved by 0.06 eV (root mean square; 4% of their mean), and one of them by about 20%. Another, which moves 26 atoms, didn't converge there. At the same structures, 94 r²SCAN barriers, none of them O₂'s, differed in VASP by 0.05 eV (root mean square; 4% of their mean), and the oxide ion's by 9%. Against the RPA at the same structures, 131 barriers of F, Cl, N₂ and the oxide ion differed by 8% in r²SCAN, 4% in HSE06, 5% in DD-PBE0 and 14% in HISS (root mean squares, over their mean of 1.3 eV). But 31 of a peroxide were on average 5% under the RPA's in r²SCAN, and 28% over it in HSE06, 33% in DD-PBE0 and 55% in HISS. These defects' prefactors weren't tested, and nor was the harmonic approximation.", "lab_check": "We know of no measured barrier or rate that is surely this defect's, so these values are unchecked.", "cell": {"atoms": "In42 Ga14 Zn14 O98", "side_Å": 13.01, "film's_density_g/cm³": 6.27}, "site": "cell 4, site 160, an O that was chosen at random, apart from its cell's others", "charges": [{"charge": "−2", "start": {"it_is": "an oxide ion", "its_anions": [{"atom": "O", "its_metals_(and_how_many_O_each_has)": "Ga at 1.99 Å (5 O), In at 2.13 Å (6 O), In at 2.14 Å (6 O), Ga at 2.17 Å (5 O)", "Bader_charge_e": -1.3}]}, "other_charges'_lowest_forms,_with_electrons_at_the_conduction_edge": {"0": {"away_Å": 6.2, "over_this_start,_with_that_move_but_no_barrier_eV": {"r²SCAN": 0.69, "HSE06": 0.88, "DD-PBE0": 1.56, "HISS": 1.64, "HSE06, relaxed": 1.0}}, "−1": {"away_Å": 2.8, "over_this_start,_with_that_move_but_no_barrier_eV": {"r²SCAN": 0.68, "HSE06": 1.03, "DD-PBE0": 1.38, "HISS": 1.47, "HSE06, relaxed": 1.07}}}, "search": "43 relaxations at neighbouring places, 26 NEBs and 33 saddles, some of which may be the same", "hops": [{"hop": "the spare oxide ion moves on", "the_spare's_place_moves,_whichever_O_takes_it,_by_Å": 2.31, "saddles_on_the_way": 4, "film's_change": {"furthest_move": "O by 1.67 Å", "move_over_0.5_Å": "10 O, 2 Zn, 3 In and 1 Ga", "bonds_broken": "9 In–O, 3 Ga–O and 1 Zn–O", "bonds_made": "6 In–O, 2 Ga–O and 2 Zn–O"}, "saddle": {"its_unstable_mode_moves_most": "O", "moving_O's_metals": "Ga at 1.85 Å (4 O), In at 2.11 Å (6 O), In at 2.17 Å (6 O), Zn at 2.45 Å (5 O)", "atoms_within_3.5_Å_of_the_moving_O_xyz": "O 0.00 0.00 0.00; Ga -1.64 -0.61 -0.59; In 2.01 0.25 -0.61; In -0.09 -0.55 2.10; O -2.09 -0.24 1.17; O 0.68 -0.16 -2.34; Zn -1.50 1.71 0.92; O 1.87 0.50 1.59; Ga 0.54 -2.62 -0.43; O -1.18 -2.33 -1.06; In -0.14 1.74 -2.23; O 0.35 -2.51 1.41; O -1.36 2.57 -0.81; O -0.39 1.67 2.54; O 2.34 -1.90 -0.57; O 1.87 2.26 -1.39; O -2.99 0.05 -1.59", "imaginary_wavenumber_cm⁻¹": 96}, "end": {"it_is": "an oxide ion", "its_anions": [{"atom": "O", "its_metals_(and_how_many_O_each_has)": "Ga at 1.99 Å (5 O), In at 2.17 Å (6 O), In at 2.20 Å (6 O), In at 2.47 Å (6 O)", "Bader_charge_e": -1.3}]}, "end_over_the_start_eV": {"r²SCAN": 0.22, "HSE06": 0.24, "DD-PBE0": 0.24, "HISS": 0.2, "HSE06, relaxed": 0.25}, "barrier_eV": {"r²SCAN": 0.79, "HSE06": 0.74, "DD-PBE0": 0.73, "HISS": 0.64, "HSE06, relaxed": 0.75}, "barrier's_range_across_methods": {"eV": 0.15, "percent_of_their_mean": 21}, "zero-point_change_eV": 0.03, "rates": {"100 °C": {"prefactor_THz": 1.1, "log10_of_the_rate_per_second": {"r²SCAN": 1.4, "HSE06": 2.1, "DD-PBE0": 2.2, "HISS": 3.4, "HSE06, relaxed": 1.9}, "range_in_decades": 2.0}, "250 °C": {"prefactor_THz": 1.3, "log10_of_the_rate_per_second": {"r²SCAN": 4.5, "HSE06": 5.0, "DD-PBE0": 5.1, "HISS": 6.0, "HSE06, relaxed": 4.9}, "range_in_decades": 1.5}, "400 °C": {"prefactor_THz": 1.4, "log10_of_the_rate_per_second": {"r²SCAN": 6.2, "HSE06": 6.6, "DD-PBE0": 6.7, "HISS": 7.4, "HSE06, relaxed": 6.6}, "range_in_decades": 1.1}}, "notes": ["Much of the cell rearranges on the way, so its barrier and prefactor may depend strongly on the cell's size."]}, {"hop": "the spare oxide ion moves on", "the_spare's_place_moves,_whichever_O_takes_it,_by_Å": 3.65, "saddles_on_the_way": 1, "film's_change": {"furthest_move": "O by 1.91 Å", "move_over_0.5_Å": "4 O", "bonds_broken": "3 Ga–O", "bonds_made": "1 Ga–O"}, "saddle": {"its_unstable_mode_moves_most": "O", "moving_O's_metals": "In at 2.01 Å (6 O), In at 2.01 Å (5 O)", "atoms_within_3.5_Å_of_the_moving_O_xyz": "O 0.00 0.00 0.00; In 1.45 0.84 -1.11; In -1.54 -0.43 1.22; Ga 1.72 0.50 1.73; O -1.00 -2.30 0.40; Ga -0.57 -2.08 -1.37; O 1.21 -1.42 -1.77; O 1.40 2.09 0.74; O -1.69 2.00 1.37; O 2.98 -0.10 0.47; O -3.05 0.15 -0.24; O 0.84 -0.50 3.02; Ga -0.13 2.95 1.20; O -1.24 0.36 -3.00; Ga -2.78 -0.14 -2.08; In 2.79 -2.06 -0.38", "imaginary_wavenumber_cm⁻¹": 201}, "end": {"it_is": "an oxide ion", "its_anions": [{"atom": "O", "its_metals_(and_how_many_O_each_has)": "Ga at 1.82 Å (4 O), Ga at 2.10 Å (5 O), In at 2.20 Å (6 O)", "Bader_charge_e": -1.3}]}, "end_over_the_start_eV": {"r²SCAN": 0.52, "HSE06": 0.63, "DD-PBE0": 0.64, "HISS": 0.79, "HSE06, relaxed": 0.62}, "barrier_eV": {"r²SCAN": 0.91, "HSE06": 0.98, "DD-PBE0": 0.99, "HISS": 1.09, "HSE06, relaxed": 0.98}, "barrier's_range_across_methods": {"eV": 0.18, "percent_of_their_mean": 18}, "zero-point_change_eV": -0.06, "rates": {"100 °C": {"prefactor_THz": 310.0, "log10_of_the_rate_per_second": {"r²SCAN": 2.2, "HSE06": 1.2, "DD-PBE0": 1.1, "HISS": -0.2, "HSE06, relaxed": 1.2}, "range_in_decades": 2.4}, "250 °C": {"prefactor_THz": 260.0, "log10_of_the_rate_per_second": {"r²SCAN": 5.6, "HSE06": 4.9, "DD-PBE0": 4.9, "HISS": 3.9, "HSE06, relaxed": 5.0}, "range_in_decades": 1.7}, "400 °C": {"prefactor_THz": 250.0, "log10_of_the_rate_per_second": {"r²SCAN": 7.6, "HSE06": 7.0, "DD-PBE0": 7.0, "HISS": 6.2, "HSE06, relaxed": 7.1}, "range_in_decades": 1.3}}}], "barriers_of_the_other_hops_that_were_found,_in_r²SCAN_at_the_lower_cutoff_eV": [1.25, 1.33, 2.03, 2.58], "notes": ["While its hops were searched, it settled 0.50 eV under the first search's lowest form, in r²SCAN, and they start from there.", "r²SCAN's search also met a minimum 0.16 eV under the start, with the defect 5.3 Å away and 13 of the atoms moved by over 0.5 Å. That may be a gain of the film's own.", "In r²SCAN, another charge's lowest form lies under the top of every hop that was found, so it may sooner change its charge. Doing so in place may take more."]}, {"charge": "0", "start": {"it_is": "a peroxide ion", "bonds": ["O–O at 1.488 Å"], "its_anions": [{"atom": "O", "its_metals_(and_how_many_O_each_has)": "In at 2.23 Å (6 O), In at 2.26 Å (6 O)", "Bader_charge_e": -0.72}, {"atom": "O", "its_metals_(and_how_many_O_each_has)": "In at 2.08 Å (5 O), Ga at 2.14 Å (5 O)", "Bader_charge_e": -0.7}]}, "other_charges'_lowest_forms,_with_electrons_at_the_conduction_edge": {"−1": {"away_Å": 6.4, "over_this_start,_with_that_move_but_no_barrier_eV": {"r²SCAN": -0.02, "HSE06": 0.15, "DD-PBE0": -0.18, "HISS": -0.17, "HSE06, relaxed": 0.07}}, "−2": {"away_Å": 6.2, "over_this_start,_with_that_move_but_no_barrier_eV": {"r²SCAN": -0.69, "HSE06": -0.88, "DD-PBE0": -1.56, "HISS": -1.64, "HSE06, relaxed": -1.0}}}, "search": "36 relaxations at neighbouring places, 17 NEBs and 21 saddles, some of which may be the same", "hops": [{"hop": "the O–O bond passes to another pair of O", "saddles_on_the_way": 1, "film's_change": {"furthest_move": "O by 1.36 Å", "move_over_0.5_Å": "3 O", "bonds_broken": "3 In–O", "bonds_made": "2 In–O"}, "saddle": {"its_unstable_mode_moves_most": "O", "bonds": ["O–O at 1.843 Å", "O–O at 2.043 Å"], "its_anions": [{"atom": "O", "its_metals_(and_how_many_O_each_has)": "In at 2.15 Å (6 O), In at 2.21 Å (6 O)", "Bader_charge_e": -0.68}, {"atom": "O", "its_metals_(and_how_many_O_each_has)": "In at 2.12 Å (5 O), In at 2.19 Å (7 O), In at 2.25 Å (6 O)", "Bader_charge_e": -0.97}, {"atom": "O", "its_metals_(and_how_many_O_each_has)": "Ga at 1.95 Å (5 O), In at 2.01 Å (5 O)", "Bader_charge_e": -1.07}], "moving_O's_metals": "In at 2.15 Å (6 O), In at 2.21 Å (6 O)", "atoms_within_3.5_Å_of_the_moving_O_xyz": "O 0.00 0.00 0.00; O -0.97 -1.47 -0.54; O 1.55 1.20 0.59; In 1.08 -1.83 0.33; In -0.55 1.55 -1.49; O -0.29 -0.28 -2.71; O -0.29 -2.19 1.93; O -1.34 1.46 2.17; In 0.33 2.59 1.38; O 2.61 -1.20 -0.96; In -0.68 -0.31 3.04; O -2.55 0.91 -1.59; In 1.80 -0.33 -2.60; In -2.22 -2.06 1.07; O 1.59 1.93 -2.07; O -0.78 3.28 -0.26; In -2.47 -1.14 -2.10; O 2.50 -1.56 1.88", "imaginary_wavenumber_cm⁻¹": 339}, "end": {"it_is": "a peroxide ion", "bonds": ["O–O at 1.523 Å"], "its_anions": [{"atom": "O", "its_metals_(and_how_many_O_each_has)": "In at 2.20 Å (6 O), In at 2.30 Å (6 O), In at 2.52 Å (6 O)", "Bader_charge_e": -0.71}, {"atom": "O", "its_metals_(and_how_many_O_each_has)": "In at 2.20 Å (6 O), In at 2.23 Å (6 O), In at 2.36 Å (6 O)", "Bader_charge_e": -0.75}]}, "end_over_the_start_eV": {"r²SCAN": 0.84, "HSE06": 0.88, "DD-PBE0": 0.89, "HISS": 0.94, "HSE06, relaxed": 0.87}, "barrier_eV": {"r²SCAN": 1.41, "HSE06": 1.79, "DD-PBE0": 1.83, "HISS": 2.13, "HSE06, relaxed": 1.79}, "barrier's_range_across_methods": {"eV": 0.72, "percent_of_their_mean": 40}, "zero-point_change_eV": -0.04, "rates": {"100 °C": {"prefactor_THz": 19.0, "log10_of_the_rate_per_second": {"r²SCAN": -5.8, "HSE06": -10.9, "DD-PBE0": -11.4, "HISS": -15.5, "HSE06, relaxed": -10.9}, "range_in_decades": 9.7}, "250 °C": {"prefactor_THz": 16.0, "log10_of_the_rate_per_second": {"r²SCAN": -0.4, "HSE06": -4.1, "DD-PBE0": -4.4, "HISS": -7.3, "HSE06, relaxed": -4.1}, "range_in_decades": 6.9}, "400 °C": {"prefactor_THz": 15.0, "log10_of_the_rate_per_second": {"r²SCAN": 2.6, "HSE06": -0.2, "DD-PBE0": -0.5, "HISS": -2.8, "HSE06, relaxed": -0.3}, "range_in_decades": 5.4}}}], "barriers_of_the_other_hops_that_were_found,_in_r²SCAN_at_the_lower_cutoff_eV": [1.43, 1.58, 1.61, 1.74, 1.79, 2.61], "notes": ["In r²SCAN, HSE06, DD-PBE0, HISS and relaxed HSE06, another charge's lowest form lies under the top of every hop that was found, so it may sooner change its charge in a film that has free electrons. Doing so in place may take more."]}], "note_on_the_runs": "A run of rough relaxations has up to four, with the time of all and the steps of the longest.", "run_times": ["rough r²SCAN relaxations of a search, in our DFT code, 21 runs (169 atoms): 239 to 1,905 s each on 4 vCPUs (AMD EPYC, Intel Xeon).", "rough r²SCAN bands, with their saddles and descents, in our DFT code, 43 runs (169 atoms): 217 to 4,876 s each on 4 vCPUs (AMD EPYC, Intel Xeon).", "r²SCAN saddle search and single point, in our DFT code, 3 runs (169 atoms): 402 to 633 s each on 8 vCPUs (Intel Xeon).", "single points in HSE06, DD-PBE0, HISS, with the search for lower states, in our DFT code, 6 runs (169 atoms): 42 to 54 s each on one H100.", "HSE06 saddle search and single point, in our DFT code, 3 runs (169 atoms): 35 to 42 s each on one H100.", "r²SCAN relaxation and single point, in our DFT code, 3 runs (169 atoms): 315 to 438 s each on 8 vCPUs (Intel Xeon).", "HSE06 relaxation and single point, in our DFT code, 3 runs (169 atoms): 25 to 29 s each on one H100.", "the whole cell's rough r²SCAN force constants, by finite differences, in our DFT code, 3 runs (169 atoms): 177 to 236 s each on one H100.", "the whole cell's rough r²SCAN force constants, by finite differences, in our DFT code, 2 runs (169 atoms): 10,757 to 12,639 s each on 4 vCPUs (AMD EPYC)."]}